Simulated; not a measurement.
{"material": "P6/mmm TaB₂(10-11) on F-43m AlP(110)", "family": "metals on semiconductors and insulators", "design": {"substrate": "AlP", "film": "TaB2", "fit": 1}, "method": "One abrupt interface between two stoichiometric slabs in vacuum, at 0 K, with the film strained to the substrate. Indices are on the axes of each space group's standard setting. Each crystal was relaxed beforehand in r²SCAN+rVV10 in VASP. The learned potential PET-MAD ranked its faces and endings, and with D3 chose the arrangement, and but for magnetic metals and some other magnets set the film's thinning and inner displacements and each slab's far face, which DFT holds as they are. r²SCAN+rVV10 in our DFT code (PAW, 480 eV, dipole correction) relaxed up to 6 Å on each side of the interface, and the same atoms of each slab alone, for up to three pairs of endings. The values are those of the pair with the highest work of separation less the cost of its two cuts, which is the potential's less what the bare slabs gain in DFT. Band edges are those of the unstrained bulk crystals in HSE06, plus any spin–orbit shift from r²SCAN in VASP, lined up by the atoms' potentials in each slab's middle, and followed to the interface along any field there.", "check_against_measurements": {"summary": "The barriers were compared with published measurements on 249 pairs, whatever face was measured and with a pair's two barriers related by its measured gap, and were 0.45 eV off for electrons and 0.53 for holes (root mean square), with the largest misses on wide gaps. Their differences between two substrates under one metal beat predicting none, though for electrons only narrowly without the gaps of over 5 eV, but those between two metals on one substrate didn't: they were 0.44 eV off against 0.38, though 70% of those measured at 0.2 eV or more had the right sign. The works were compared with those of 62 pairs, mostly from liquid drops on ceramics or glass and then raised by 28% (the median by which the solid metals' calculated surface energies exceed their liquids' measured surface tensions), and were 0.76 J/m² too high on average, most of all on nitrides, SiC and diamond, and their differences were worse than predicting none (1.04 against 0.54 J/m²). The dipole is unchecked. Where two metals' barriers were calculated to differ by 0.65 eV or more, the measured difference was typically a third of that, so a ranking of metals is the calculation's, and may not hold in real contacts. The 25 electron barriers that were calculated at 0.6 eV or less, with 1.5 eV or more for holes, were 0.5 eV too low on average. About a fifth of the library was added after this comparison: most of its magnets, ordered alloys and semimetals, every crystal of over 24 atoms, and those with Pr, Nd or a noble gas. Eleven electron barriers with those metals, seven of them Cr's, were then 0.77 eV off, or 0.43 without Cr on BN, which was 2.2 eV too low. Three more were stopped unfinished.", "properties": {"electron barrier": {"bar": "missed, with an error in a change of substrate of 0.63 eV, against a bar of 0.40 and 1.31 for predicting no change", "least_change_taken_as_resolved": "0.65 eV"}, "hole barrier": {"bar": "missed, with an error in a change of substrate of 0.80 eV, against a bar of 0.40 and 1.71 for predicting no change", "least_change_taken_as_resolved": "0.8 eV"}}, "failed": {"a barrier's change between two metals on one substrate": "an error of 0.44 eV, against a bar of 0.40 and 0.38 for predicting no change", "work of separation": "an error in a change of 1.04 J/m², against a bar of 0.45 and 0.54 for predicting no change"}}, "known_limit": "Against measurements of liquid metals on crystals with a gap, this method's works of separation did worse than predicting no change. They are those of ideal, clean faces, and can be many times the measured ones, above all on diamond, SiC and nitrides. Our DFT code often warns that a k-mesh, which is shifted off Γ, lacks the crystal's symmetry. For 107 bulk crystals with that warning, the HSE06 gaps were within 0.1 eV of VASP's. Its effect on the slabs is untested.", "warnings": ["Nothing tests how far the two crystals would react in time, or whether this interface could be grown. Other faces, endings or oxygen contents can give very different values."], "substrate": {"formula": "AlP", "space_group": "F-43m", "lattice_lengths_A": [5.464, 5.464, 5.464], "face": "(110)", "cells_in_the_ending": 1, "outer_planes_before_relaxing": "AlP, AlP at 1.9 Å", "on_the_relaxed_bare_face": "each element's outermost atom lies at a depth of 0.0 Å for P and 0.6 Å for Al", "hse06_gap_eV": 2.27, "r2scan_rvv10_gap_without_spin_orbit_coupling_eV": 1.86, "spin_orbit_coupling_included": false, "bare_ionisation_energy_eV": 6.29, "bare_electron_affinity_eV": 4.03}, "film": {"formula": "TaB2", "space_group": "P6/mmm", "lattice_lengths_A": [3.082, 3.082, 3.31], "face": "(10-11)", "cells_in_the_ending": 1, "outer_planes_before_relaxing": "B, Ta at 0.3 Å, B at 0.7 Å, B at 2.1 Å", "on_the_relaxed_bare_face": "each element's outermost atom lies at a depth of 0.0 Å for B and 0.4 Å for Ta", "note": "The lattice lengths are the unstrained crystal's, and the bare levels the strained film's.", "bare_work_function_eV": 4.56}, "fit": "6 cells of TaB₂(10-11) on 4 of AlP(110), with [11-2-3] along [1-1-1], in 84.4 Å² and 188 atoms; the film is strained by +4.9% and +2.4% in the plane and −0.9% along its normal", "values": {"electron_barrier_eV": 0.52, "hole_barrier_eV": 1.75, "work_of_separation_J_per_m2": 1.54, "shortest_distance_across_A": 1.97, "interface_dipole_eV": 0.02}, "standard_errors": {}, "definitions": {"electron_barrier_eV": "The substrate's conduction edge less the Fermi level.", "hole_barrier_eV": "The Fermi level less the substrate's valence edge.", "work_of_separation_J_per_m2": "The energy to part the interface into two relaxed slabs, with the film still strained.", "shortest_distance_across_A": "The shortest distance between an atom of the substrate and one of the film.", "interface_dipole_eV": "How far joining raises the film's levels against the substrate's, from where a common vacuum level puts them."}, "search": ["the learned potential PET-MAD, with D3's dispersion, relaxed 32 placings, and has a work of separation of 1.71 J/m² for this one", "AlP ends, before relaxing and in one cell of its face, in AlP, AlP at 1.9 Å", "TaB₂ ends, before relaxing and in one cell of its face, in B, Ta at 0.3 Å, B at 0.7 Å, B at 2.1 Å"], "other_endings": [], "bonding": "shortest distance across 1.97 Å (B–P, the film's atom first); contacts within 1.17 times their covalent radii and 0.7 Å of both atoms' shortest: B–P 2.4 per nm² at 1.97–2.04 Å, B–Al 3.6 per nm² at 2.17–2.30 Å, Ta–P 4.7 per nm² at 2.63–2.66 Å, Ta–Al 3.6 per nm² at 2.78–2.85 Å", "structure": {"cell_A": [[7.727, 5.464, 0.0], [-7.727, 5.464, 0.0], [0.0, 0.0, 44.8]], "symbols": "Al P Al P Al P Al P Al P Al P Al P Al P Al P Al P Al P Al P Al P Al P Al P Al P Al P Al P Al P Al P Al P Al P Al P Al P Al P Al P Al P Al P Al P Al P Al P Al P Al P Al P Al P Al P Al P Al P Al P Al P B Ta B B Ta B B Ta B B Ta B B Ta B B Ta B B Ta B B Ta B B Ta B B Ta B B Ta B B Ta B B Ta B B Ta B B Ta B B Ta B B Ta B B Ta B B Ta B B Ta B B Ta B B Ta B B Ta B B Ta B B Ta B B Ta B B Ta B B Ta B B Ta B B Ta B B Ta B B Ta B B Ta B B Ta B B Ta B B Ta B", "substrate_atoms": 80, "positions_from_the_learned_potential_A": [[-1.94, 7.79, 7.85], [-3.87, 6.69, 7.24], [-3.86, 5.47, 9.27], [5.79, 4.1, 9.36], [-1.93, 8.18, 11.3], [-3.86, 6.81, 11.26], [-3.86, 5.46, 13.21], [-1.93, 9.56, 13.21], [-1.93, 8.2, 15.14], [-3.86, 6.83, 15.14], [-3.86, 5.46, 17.07], [5.8, 4.1, 17.07], [-1.93, 8.2, 19.0], [-3.86, 6.83, 19.0], [-3.82, 5.51, 20.96], [-1.94, 9.53, 20.97], [-1.98, 8.33, 23.01], [-3.83, 6.84, 23.0], [-3.73, 5.16, 24.7], [5.67, 4.47, 25.0], [1.93, 2.33, 7.85], [-0.0, 1.22, 7.24], [-0.0, 0.0, 9.27], [1.93, 4.1, 9.36], [1.93, 2.72, 11.3], [0.0, 1.34, 11.26], [0.0, 0.0, 13.21], [1.93, 4.1, 13.21], [1.93, 2.73, 15.14], [0.0, 1.37, 15.14], [0.0, 0.0, 17.07], [1.93, 4.1, 17.07], [1.93, 2.73, 19.0], [-0.0, 1.37, 19.0], [-0.01, 10.89, 20.88], [1.92, 4.11, 20.92], [1.9, 2.68, 22.77], [0.01, 1.28, 22.84], [-7.1, 5.6, 24.79], [1.8, 4.06, 24.62], [1.93, 7.79, 7.85], [-0.0, 6.69, 7.24], [-0.0, 5.47, 9.27], [1.93, 9.56, 9.36], [1.93, 8.18, 11.3], [0.0, 6.81, 11.26], [0.0, 5.46, 13.21], [1.93, 9.56, 13.21], [1.93, 8.2, 15.14], [0.0, 6.83, 15.14], [0.0, 5.46, 17.07], [-5.8, 4.1, 17.07], [1.93, 8.2, 19.0], [0.0, 6.83, 19.0], [-0.03, 5.49, 20.95], [-5.77, 4.16, 20.87], [1.9, 8.14, 22.65], [-0.09, 6.91, 22.87], [0.11, 5.68, 24.86], [2.09, 9.24, 24.64], [-1.94, 2.33, 7.85], [3.86, 6.69, 7.24], [3.86, 5.47, 9.27], [-1.93, 4.1, 9.36], [-1.93, 2.72, 11.3], [3.86, 6.81, 11.26], [3.86, 5.46, 13.21], [-1.93, 4.1, 13.21], [-1.93, 2.73, 15.14], [3.86, 6.83, 15.14], [3.86, 5.46, 17.07], [-1.93, 4.1, 17.07], [-1.93, 2.73, 19.0], [3.86, 6.83, 19.0], [3.88, 5.43, 20.87], [-1.92, 4.09, 20.96], [-1.89, 2.67, 22.83], [3.85, 6.85, 22.74], [3.52, 5.63, 24.69], [-1.63, 3.94, 24.82], [-1.85, 2.39, 37.56], [3.52, 7.25, 37.18], [-2.75, 3.85, 37.24], [-2.07, 4.8, 35.56], [-1.88, 2.34, 35.2], [-0.43, 4.39, 34.88], [-3.6, 2.64, 33.51], [-2.14, 4.7, 33.17], [-1.98, 2.2, 32.82], [-1.3, 3.16, 31.45], [4.01, 7.94, 31.11], [-2.25, 4.53, 30.76], [4.87, 6.42, 29.39], [-1.4, 3.03, 29.01], [3.91, 7.83, 28.71], [-3.21, 3.28, 27.26], [4.75, 6.27, 27.1], [-1.63, 2.83, 26.52], [2.01, 5.12, 37.56], [-0.34, 4.51, 37.18], [1.12, 6.58, 37.24], [1.79, 7.53, 35.56], [1.98, 5.07, 35.2], [3.43, 7.13, 34.88], [0.26, 5.37, 33.51], [1.72, 7.43, 33.17], [1.88, 4.93, 32.82], [2.56, 5.89, 31.45], [0.15, 5.21, 31.1], [1.6, 7.27, 30.76], [1.01, 3.68, 29.39], [2.47, 5.74, 29.07], [0.07, 5.06, 28.68], [0.76, 6.01, 27.19], [1.0, 3.55, 27.05], [2.45, 5.67, 26.75], [-4.42, 4.21, 37.56], [0.94, 9.07, 37.18], [-5.32, 5.67, 37.24], [-4.65, 6.62, 35.56], [-4.46, 4.16, 35.2], [-3.01, 6.22, 34.88], [-6.18, 4.46, 33.51], [-4.72, 6.52, 33.17], [-4.56, 4.02, 32.82], [-3.88, 4.98, 31.45], [1.43, 9.76, 31.12], [-4.84, 6.36, 30.77], [2.28, 8.24, 29.39], [-3.98, 4.84, 29.11], [1.33, 9.63, 28.72], [-5.73, 5.14, 27.33], [2.14, 8.13, 27.02], [-4.1, 4.74, 26.83], [-0.56, 6.94, 37.56], [-2.92, 6.34, 37.18], [-1.46, 8.4, 37.24], [-0.78, 9.36, 35.56], [-0.59, 6.89, 35.2], [0.86, 8.95, 34.88], [-2.32, 7.19, 33.51], [-0.85, 9.26, 33.17], [-0.69, 6.75, 32.82], [-0.02, 7.71, 31.45], [-2.44, 7.01, 31.11], [-0.97, 9.09, 30.76], [-1.57, 5.49, 29.39], [-0.12, 7.52, 29.03], [-2.51, 6.9, 28.72], [-1.86, 7.77, 27.21], [-1.72, 5.36, 27.06], [-0.23, 7.38, 26.65], [0.73, 0.56, 37.56], [6.1, 5.42, 37.18], [-0.17, 2.02, 37.24], [0.5, 2.98, 35.56], [0.69, 0.52, 35.2], [2.15, 2.57, 34.88], [-1.03, 0.82, 33.51], [0.43, 2.88, 33.17], [-7.13, 5.84, 32.82], [1.27, 1.34, 31.45], [6.59, 6.13, 31.1], [0.31, 2.72, 30.76], [-0.29, 10.06, 29.39], [1.15, 1.2, 29.04], [6.5, 6.01, 28.68], [-0.58, 1.51, 27.18], [-0.42, 9.85, 27.08], [1.06, 1.04, 26.67], [4.59, 3.3, 37.56], [2.23, 2.69, 37.18], [3.69, 4.76, 37.24], [4.37, 5.71, 35.56], [4.56, 3.25, 35.2], [6.01, 5.3, 34.88], [2.84, 3.55, 33.51], [4.3, 5.61, 33.17], [-3.27, 8.57, 32.82], [5.14, 4.07, 31.45], [2.72, 3.38, 31.11], [4.19, 5.44, 30.76], [-4.15, 7.32, 29.4], [5.05, 3.91, 29.03], [2.65, 3.27, 28.71], [3.33, 4.18, 27.27], [-4.25, 7.14, 27.11], [4.89, 3.63, 26.59]], "relaxed_positions_A": [[-1.94, 7.79, 7.85], [-3.87, 6.69, 7.24], [-3.86, 5.47, 9.27], [5.79, 4.1, 9.36], [-1.93, 8.18, 11.3], [-3.86, 6.81, 11.26], [-3.86, 5.46, 13.21], [-1.93, 9.56, 13.21], [-1.93, 8.2, 15.14], [-3.86, 6.83, 15.14], [-3.86, 5.46, 17.07], [5.8, 4.1, 17.07], [-1.93, 8.2, 19.0], [-3.86, 6.83, 19.0], [-3.83, 5.52, 20.99], [-1.96, 9.54, 20.96], [-1.99, 8.35, 23.01], [-3.84, 6.84, 23.0], [-3.79, 5.17, 24.73], [5.69, 4.49, 25.04], [1.93, 2.33, 7.85], [-0.0, 1.22, 7.24], [-0.0, 0.0, 9.27], [1.93, 4.1, 9.36], [1.93, 2.72, 11.3], [0.0, 1.34, 11.26], [0.0, 0.0, 13.21], [1.93, 4.1, 13.21], [1.93, 2.73, 15.14], [0.0, 1.37, 15.14], [0.0, 0.0, 17.07], [1.93, 4.1, 17.07], [1.93, 2.73, 19.0], [0.0, 1.37, 19.0], [-0.02, 10.89, 20.9], [1.91, 4.1, 20.92], [1.89, 2.68, 22.81], [-0.01, 1.28, 22.85], [-7.14, 5.56, 24.79], [1.72, 4.11, 24.62], [1.93, 7.79, 7.85], [-0.0, 6.69, 7.24], [-0.0, 5.47, 9.27], [1.93, 9.56, 9.36], [1.93, 8.18, 11.3], [0.0, 6.81, 11.26], [0.0, 5.46, 13.21], [1.93, 9.56, 13.21], [1.93, 8.2, 15.14], [0.0, 6.83, 15.14], [0.0, 5.46, 17.07], [-5.8, 4.1, 17.07], [1.93, 8.2, 19.0], [0.0, 6.83, 19.0], [-0.04, 5.47, 20.96], [-5.78, 4.16, 20.86], [1.88, 8.13, 22.65], [-0.12, 6.91, 22.85], [0.07, 5.74, 24.88], [2.07, 9.22, 24.62], [-1.94, 2.33, 7.85], [3.86, 6.69, 7.24], [3.86, 5.47, 9.27], [-1.93, 4.1, 9.36], [-1.93, 2.72, 11.3], [3.86, 6.81, 11.26], [3.86, 5.46, 13.21], [-1.93, 4.1, 13.21], [-1.93, 2.73, 15.14], [3.86, 6.83, 15.14], [3.86, 5.46, 17.07], [-1.93, 4.1, 17.07], [-1.93, 2.73, 19.0], [3.86, 6.83, 19.0], [3.86, 5.43, 20.9], [-1.94, 4.08, 20.96], [-1.91, 2.68, 22.86], [3.85, 6.84, 22.77], [3.49, 5.61, 24.72], [-1.67, 3.99, 24.83], [-1.82, 2.38, 37.58], [3.54, 7.24, 37.2], [-2.72, 3.84, 37.26], [-2.05, 4.8, 35.58], [-1.86, 2.34, 35.22], [-0.4, 4.39, 34.9], [-3.58, 2.63, 33.53], [-2.12, 4.7, 33.19], [-1.96, 2.19, 32.84], [-1.28, 3.15, 31.47], [4.04, 7.96, 31.15], [-2.22, 4.54, 30.8], [4.88, 6.42, 29.41], [-1.38, 3.02, 29.05], [3.92, 7.82, 28.72], [-3.18, 3.28, 27.3], [4.81, 6.29, 27.11], [-1.61, 2.86, 26.54], [2.04, 5.11, 37.58], [-0.32, 4.51, 37.2], [1.14, 6.57, 37.26], [1.82, 7.53, 35.58], [2.01, 5.07, 35.22], [3.46, 7.12, 34.9], [0.29, 5.36, 33.53], [1.75, 7.43, 33.19], [1.91, 4.92, 32.84], [2.58, 5.88, 31.47], [0.18, 5.22, 31.14], [1.63, 7.28, 30.8], [1.03, 3.69, 29.44], [2.51, 5.77, 29.11], [0.09, 5.05, 28.72], [0.8, 6.01, 27.24], [1.03, 3.56, 27.1], [2.48, 5.64, 26.78], [-4.4, 4.2, 37.58], [0.97, 9.06, 37.2], [-5.3, 5.66, 37.26], [-4.62, 6.62, 35.58], [-4.43, 4.16, 35.22], [-2.98, 6.21, 34.9], [-6.15, 4.45, 33.53], [-4.69, 6.52, 33.19], [-4.53, 4.01, 32.84], [-3.85, 4.97, 31.47], [1.47, 9.76, 31.15], [-4.82, 6.37, 30.79], [2.3, 8.23, 29.42], [-3.97, 4.84, 29.15], [1.34, 9.6, 28.75], [-5.72, 5.13, 27.38], [2.16, 8.15, 27.05], [-4.09, 4.74, 26.87], [-0.54, 6.93, 37.58], [-2.89, 6.33, 37.2], [-1.44, 8.39, 37.26], [-0.76, 9.35, 35.58], [-0.57, 6.89, 35.22], [0.88, 8.94, 34.9], [-2.29, 7.18, 33.53], [-0.83, 9.25, 33.19], [-0.67, 6.75, 32.84], [0.01, 7.7, 31.47], [-2.41, 7.04, 31.15], [-0.94, 9.09, 30.79], [-1.55, 5.49, 29.43], [-0.09, 7.51, 29.05], [-2.5, 6.89, 28.74], [-1.84, 7.77, 27.27], [-1.66, 5.36, 27.12], [-0.21, 7.38, 26.65], [0.75, 0.56, 37.58], [6.12, 5.42, 37.2], [-0.15, 2.02, 37.26], [0.53, 2.98, 35.58], [0.72, 0.51, 35.22], [2.17, 2.57, 34.9], [-1.0, 0.81, 33.53], [0.46, 2.88, 33.19], [-7.11, 5.84, 32.84], [1.3, 1.33, 31.47], [6.61, 6.12, 31.13], [0.34, 2.72, 30.79], [-0.28, 10.06, 29.43], [1.13, 1.16, 29.06], [6.5, 6.0, 28.71], [-0.56, 1.55, 27.21], [-0.42, 9.9, 27.12], [1.07, 1.04, 26.68], [4.62, 3.29, 37.58], [2.26, 2.69, 37.2], [3.72, 4.75, 37.26], [4.39, 5.71, 35.58], [4.58, 3.25, 35.22], [6.03, 5.3, 34.9], [2.86, 3.54, 33.53], [4.32, 5.61, 33.19], [-3.24, 8.57, 32.84], [5.16, 4.06, 31.47], [2.76, 3.4, 31.15], [4.22, 5.45, 30.79], [-4.14, 7.31, 29.41], [5.06, 3.9, 29.08], [2.66, 3.26, 28.75], [3.35, 4.17, 27.32], [-4.23, 7.16, 27.15], [4.91, 3.62, 26.63]], "largest_force_eV_per_A": 0.058}, "run_times": ["structure search with the learned potential PET-MAD and D3 (188 atoms): 279 s on 16 vCPUs (Intel Xeon).", "r²SCAN+rVV10 potentials and edges of a bulk crystal in our DFT code (2 atoms): 12 s on 16 vCPUs (AMD EPYC).", "HSE06 band edges of a bulk crystal in our DFT code (2 atoms): 4 s on 16 vCPUs (AMD EPYC).", "r²SCAN+rVV10 relaxation of a slab in our DFT code, 3 runs (80 to 188 atoms): 39 to 187 s each on 16 vCPUs (AMD EPYC, Intel Xeon).", "r²SCAN+rVV10 single point of a slab in our DFT code, 3 runs (80 to 188 atoms): 71 to 225 s each on 16 vCPUs (AMD EPYC)."]}